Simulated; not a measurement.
{"property": "how strain changes a point defect's energies", "host": "zinc-blende BN", "formula": "BN", "defect": "C on a site of N paired with an interstitial H", "symbol": "C_N–H_i", "method": "Plane-wave PAW DFT, in a supercell of 256 sites with one k-point away from Γ, Gaussian smearing of 0.01 eV and no symmetry, at 0 K and without vibrations, dispersion or spin–orbit coupling. Each charge starts from its own lowest site, structure and spin, which a search of many sites, rebonded shapes and random moves had found in r²SCAN and HSE06, without strain and with an older build. HSE06 relaxed the atoms to 0.005 eV/Å without strain, and to 0.01 at each strain of the series. DD-r²SCAN and r²SCAN each moved the atoms again, without strain. Each method has its own lattice and elastic constants, and its cutoff's middle is 510 eV in HSE06, 570 eV in DD-r²SCAN and 570 eV in r²SCAN. DD-r²SCAN is a dielectric-dependent global hybrid on r²SCAN, whose 22.4% of exact exchange is the inverse of r²SCAN's optical permittivity. G₀W₀ gives only the slope of the host's gap, on r²SCAN's orbitals and lattice and among 6×6×6 k-points. Each relaxed cell was searched for lower electronic states. A strained one starts from the unstrained structure and magnetic order, so another form may come lower under strain. Dipoles come from the stress less the perfect supercell's, averaged over the defect's own symmetry. Charged formation energies have Kumagai and Oba's correction, with r²SCAN's static permittivity and its slope in the strain. Their dipoles take the band edge's own slope, in place of the program's estimated offset.", "known_error": "Against measurements, and as a share of their mean size, HSE06 missed the volumes of 12 dopants in Si, Ge, GaAs and diamond by 20% on average, the pressure shifts of 16 levels in Si, Ge, GaAs and InP by 19%, and the traceless dipoles of 6 defects in Si and diamond by 26%, with every clear sign right. Most of those levels' shifts are largely the band's own. No other host was checked, and so no oxide or nitride.", "definitions": "Strain and stress are positive in tension. The conventional cell's a lies along x and its b in the plane of x and y, and tensors are listed as xx, yy, zz, yz, xz and xy. The elastic dipole is minus the formation energy's slope in the strain, with the atoms' chemical potentials fixed. The relaxation volume is that energy's slope in the pressure, where 1 Å³ is 6.24 meV/GPa. It's the crystal's change of volume at a fixed number of sites. An atom's listed neighbours are only its nearest, and may leave out bonds that are over about a tenth longer. A charged defect's values depend on where its electrons go, and have the Fermi level tied to the valence band's top unless they name the conduction band. Where a strain splits either edge, dipoles and slopes take its mean, while the series takes the highest valence state and the lowest conduction one. Under biaxial strain the crystal is a film on the named plane with a free face, and under uniaxial stress a bar along the named direction with free sides, both by linear elasticity. Slopes are for the printed orientation under each equivalent plane or direction. The series takes at each sign the one that lowers the energy most, as if the defect could turn. Each charge is oriented and turned by itself, so the difference of two charges' printed slopes needn't be a level's.", "notes": ["At the charge -2: In the search this pair lay above its separated parts at every Fermi level, so it isn't bound, and would last only while they can't move."], "host_crystal": {"space_group": "F-43m", "a_b_c_Å": {"HSE06": [3.596, 3.596, 3.596], "DD-r²SCAN": [3.592, 3.592, 3.592], "r²SCAN": [3.61, 3.61, 3.61]}, "volume_per_atom_Å3": {"HSE06": 5.81, "DD-r²SCAN": 5.79, "r²SCAN": 5.88}, "bulk_modulus_GPa": {"HSE06": 404, "DD-r²SCAN": 411, "r²SCAN": 390}, "elastic_constants_in_HSE06_GPa": {"C11": 841, "C12": 186, "C44": 482}, "band_gap_eV": {"HSE06": 5.8, "DD-r²SCAN": 6.7, "r²SCAN": 5.0}, "gap_under_pressure_meV_per_GPa": {"HSE06": 3.3, "DD-r²SCAN": 3.8, "r²SCAN": 3.3, "G₀W₀": 5.0}, "dipole_to_add_per_unit_charge_for_the_conduction_band_in_HSE06_eV": [1.3, 1.3, 1.3, 0.0, 0.0, 0.0]}, "states": [{"charge": 0, "net_spin_μB": 0, "structure_in_HSE06": {"point_group_within_0.04_Å": "m", "in_words": "One H lies between the sites, with 1 C at 1.07 Å and 2 B at 1.40 Å. One C has 1 H at 1.07 Å and 4 B at 1.56 to 1.68 Å, and lies on a site of N, which in the perfect crystal has 4 neighbours at a mean 1.56 Å.", "nearest_atoms_Å": ["H -0.05 -0.05 -0.53", "C 0.05 0.05 0.53", "B -0.92 1.04 -0.42", "B 1.04 -0.92 -0.42", "B -0.87 -0.87 1.40", "B 0.98 0.98 1.38"]}, "Bader_charges_and_volumes_in_HSE06": "H -0.01 e and 1.8 Å³; C -2.01 e and 9.9 Å³; the perfect host's B +2.24 e and 1.5 Å³; the perfect host's N -2.24 e and 10.1 Å³", "elastic_dipole_eV": {"HSE06": [10.7, 10.7, 7.4, 0.0, 0.0, -2.1], "DD-r²SCAN": [11.0, 11.0, 7.5, 0.0, 0.0, -2.2], "r²SCAN": [10.6, 10.6, 7.3, 0.0, 0.0, -2.1]}, "relaxation_volume_Å3": {"HSE06": 3.8, "DD-r²SCAN": 3.8, "r²SCAN": 3.9}, "slopes_of_the_formation_energy": {"meV_per_%_of_biaxial_strain": {"(0 0 1)": {"HSE06": -181, "DD-r²SCAN": -188, "r²SCAN": -181}, "(0 1 0), (1 0 0)": {"HSE06": -133, "DD-r²SCAN": -138, "r²SCAN": -134}}, "meV_per_%_of_strain_under_uniaxial_stress": {"[1 1 0]": {"HSE06": -70, "DD-r²SCAN": -73, "r²SCAN": -70}, "[1 -1 0]": {"HSE06": -112, "DD-r²SCAN": -117, "r²SCAN": -112}, "[1 0 -1], [0 1 1], [0 1 -1], [1 0 1]": {"HSE06": -67, "DD-r²SCAN": -70, "r²SCAN": -68}}}}, {"charge": -2, "net_spin_μB": 0, "structure_in_HSE06": {"point_group_within_0.04_Å": "m", "in_words": "One H lies between the sites, with 1 B at 1.16 Å. One C has 4 B at 1.53 to 1.58 Å, and lies on a site of N, which in the perfect crystal has 4 neighbours at a mean 1.56 Å. The host's other largest moves are B by 0.39 Å.", "nearest_atoms_Å": ["C 0.00 -0.93 0.00", "H 0.00 0.93 0.00", "B 0.67 1.59 -0.67", "B 0.90 -1.80 -0.90", "B -0.89 -1.80 0.89", "B 0.92 -0.03 0.91", "B -0.91 -0.03 -0.92"]}, "Bader_charges_and_volumes_in_HSE06": "H -0.64 e and 2.6 Å³; C -2.57 e and 10.8 Å³", "elastic_dipole_eV": {"HSE06": [17.6, 18.9, 17.6, -2.1, -0.8, 2.1], "DD-r²SCAN": [18.1, 19.7, 18.1, -2.2, -0.9, 2.2], "r²SCAN": [17.2, 18.7, 17.2, -2.0, -0.7, 2.0]}, "relaxation_volume_Å3": {"HSE06": 7.2, "DD-r²SCAN": 7.3, "r²SCAN": 7.3}, "relaxation_volume_with_the_Fermi_level_at_the_conduction_band_Å3": {"HSE06": 6.1, "DD-r²SCAN": 6.1, "r²SCAN": 6.2}, "slopes_of_the_formation_energy": {"meV_per_%_of_biaxial_strain": {"(0 0 1), (1 0 0)": {"HSE06": -288, "DD-r²SCAN": -300, "r²SCAN": -287}, "(0 1 0)": {"HSE06": -269, "DD-r²SCAN": -278, "r²SCAN": -265}}, "meV_per_%_of_strain_under_uniaxial_stress": {"[1 1 0], [0 1 -1]": {"HSE06": -166, "DD-r²SCAN": -173, "r²SCAN": -164}, "[1 -1 0], [0 1 1]": {"HSE06": -125, "DD-r²SCAN": -129, "r²SCAN": -124}, "[1 0 -1]": {"HSE06": -143, "DD-r²SCAN": -149, "r²SCAN": -140}, "[1 0 1]": {"HSE06": -128, "DD-r²SCAN": -132, "r²SCAN": -127}}}}], "levels": [{"transition": "(0/-2)", "above_the_valence_band_eV": {"HSE06": 5.45, "DD-r²SCAN": 5.89, "r²SCAN": 4.76}, "growth_of_its_distance_from_the_valence_band_meV_per_GPa": {"HSE06": 11, "DD-r²SCAN": 11, "r²SCAN": 11}, "growth_of_its_distance_from_the_conduction_band_meV_per_GPa": {"HSE06": -7, "DD-r²SCAN": -7, "r²SCAN": -7}}], "agreement_of_the_methods": "Each of the defect's volumes and slopes has 3 methods. Of the 16 that aren't close to zero, they agree on every sign, and their range is a median 4% of the largest size. They agree on the order of the charges' volumes.", "series_in_HSE06": {"hydrostatic_pressure": {"volume_change_%": [-1.5, 0.0, 1.5], "pressure_GPa": [6.24, 0.0, -5.89], "band_gap_eV": [5.824, 5.805, 5.784], "charge_0": {"change_in_formation_energy_meV": [145, 0, -142], "mean_distance_from_H_to_its_1_nearest_C_Å": [1.068, 1.07, 1.071], "mean_distance_from_C_to_its_1_nearest_H_Å": [1.068, 1.07, 1.071]}, "charge_-2": {"change_in_formation_energy_meV": [274, 0, -274], "mean_distance_from_H_to_its_1_nearest_B_Å": [1.162, 1.16, 1.157], "mean_distance_from_C_to_its_4_nearest_B_Å": [1.548, 1.555, 1.562]}, "(0/-2)_above_the_valence_band_eV": [5.519, 5.454, 5.389]}, "biaxial_strain_on_(0 0 1)_unless_another_is_named": {"strain_%": [-2.0, -1.0, 0.0, 1.0, 2.0], "stress_GPa": [-20.32, -9.8, 0.0, 9.12, 17.6], "volume_change_per_unit_strain": 1.56, "band_gap_eV": [5.566, 5.687, 5.805, 5.522, 5.257], "rise_of_the_valence_top_beyond_its_mean_slope_meV": [110, 52, 0, 95, 186], "what_spin–orbit_coupling_would_add_to_that_rise_meV": [-1, -1, 0, -8, -7], "charge_0": {"plane": ["(0 1 0)", "(0 1 0)", null, "(0 0 1)", "(0 0 1)"], "change_in_formation_energy_meV": [270, 134, 0, -180, -357], "mean_distance_from_H_to_its_1_nearest_C_Å": [1.063, 1.067, 1.07, 1.07, 1.072], "mean_distance_from_C_to_its_1_nearest_H_Å": [1.063, 1.067, 1.07, 1.07, 1.072]}, "charge_-2": {"plane": ["(0 1 0)", "(0 1 0)", null, "(0 0 1)", "(0 0 1)"], "change_in_formation_energy_meV": [324, 168, 0, -480, -947], "mean_distance_from_H_to_its_1_nearest_B_Å": [1.172, 1.164, 1.16, 1.158, 1.156], "mean_distance_from_C_to_its_4_nearest_B_Å": [1.542, 1.549, 1.555, 1.563, 1.57]}, "(0/-2)_above_the_valence_band_eV": [5.481, 5.471, 5.454, 5.304, 5.159]}, "uniaxial_stress_along_[1 1 0]_unless_another_is_named": {"strain_%": [-1.0, 0.0, 1.0], "stress_GPa": [-9.84, 0.0, 9.25], "volume_change_per_unit_strain": 0.79, "band_gap_eV": [5.718, 5.805, 5.655], "rise_of_the_valence_top_beyond_its_mean_slope_meV": [53, 0, 47], "what_spin–orbit_coupling_would_add_to_that_rise_meV": [-7, 0, -7], "charge_0": {"direction": ["[1 0 -1]", null, "[1 -1 0]"], "change_in_formation_energy_meV": [68, 0, -112], "mean_distance_from_H_to_its_1_nearest_C_Å": [1.068, 1.07, 1.069], "mean_distance_from_C_to_its_1_nearest_H_Å": [1.068, 1.07, 1.069]}, "charge_-2": {"direction": ["[1 -1 0]", null, "[1 1 0]"], "change_in_formation_energy_meV": [18, 0, -267], "mean_distance_from_H_to_its_1_nearest_B_Å": [1.158, 1.16, 1.157], "mean_distance_from_C_to_its_4_nearest_B_Å": [1.552, 1.555, 1.559]}, "(0/-2)_above_the_valence_band_eV": [5.429, 5.454, 5.377]}}, "run_times": ["HSE06 relaxation and search for lower states of the perfect supercell, in the DFT code (256 atoms): 29 s on one H200.", "HSE06 relaxation and search for lower states, in the DFT code, 2 runs (257 atoms): 32 to 33 s each on one H100.", "HSE06 relaxations and searches for lower states under strain of the perfect supercell, in the DFT code (256 atoms): 44 s on one H100.", "HSE06 relaxations and searches for lower states under strain of the perfect supercell, in the DFT code, 5 runs (256 atoms): 42 to 103 s each on one H200.", "HSE06 relaxations and searches for lower states under strain, in the DFT code, 2 runs (257 atoms): 177 to 183 s each on one H100.", "DD-r²SCAN relaxation and search for lower states of the perfect supercell, in the DFT code (256 atoms): 29 s on one H200.", "DD-r²SCAN relaxation and search for lower states, in the DFT code, 2 runs (257 atoms): 37 to 43 s each on one H100.", "r²SCAN relaxation and search for lower states of the perfect supercell, in the DFT code (256 atoms): 100 s on 8 vCPUs (AMD EPYC).", "r²SCAN relaxation and search for lower states, in the DFT code, 2 runs (257 atoms): 144 to 180 s each on 8 vCPUs (AMD EPYC)."]}